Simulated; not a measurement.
{"series": "Selective deposition: each precursor on a layer of BuNH₂ [butylamine] on bare W(110)", "what_changes": "the precursor", "about": "These values are gathered from the members' own records, and the series may have further members that aren't given here. A pair of members is compared in the methods that have both. The methods disagree on it if two put it in opposite orders, each by more than any stated margin, and it's otherwise too close to tell if one is within that margin. Signs are counted likewise. A percentage is null where the mean size is within the margin. Agreement between methods doesn't show that they're right.", "quantities": [{"quantity": "the whole precursor's adsorption energy on the full layer, in eV", "methods_and_checks": ["Plane-wave PAW DFT on slabs in the DFT code. Learned potentials proposed the structures, r²SCAN+rVV10 converged them, and any other method is a single point on those. Energies have no zero-point terms. Each member has the fastest of its searched reactions, by transition-state theory at 250 °C and 10 Pa, so the sort can change along the series. A product can fall back until its by-product leaves, or until a further step uses it up, which is assumed to take a second. An H atom that splits off an arriving molecule on a metal is assumed not to return. The layer is one packing in a small periodic cell, on an ideal slab, and a missing molecule repeats in every cell. A real layer has a range of gaps, and boundaries and dirt, and can spread aside to make room. A co-reactant can also change it, as by hydrolysing a silane's remaining ligands. So these numbers don't say whether a real film grows. No barrier in a layer has been checked against a measurement. Forty cases on layers were searched again, from another seed and with twice the effort. In r²SCAN+rVV10, 76 bound states moved by 0.06 eV on average (5% of the binding), and three were lower by 0.2 to 0.9 eV. 126 reactions' tops moved by 0.15 eV (13% of their mean distance from the gas's level): 12 were lower by 0.2 to 1.3 eV, and 14 higher by 0.2 to 1.0. So the fastest rate at 250 °C moved over a hundredfold on 17 of 75 faces. Both searches share their potentials and their rules for sites, and can miss the same path. These are calculated steps on ideal slabs, and no forecast of whether or where a film grows, even where the methods agree. A rule that we built on such steps called 22 of 50 published cases of selective deposition rightly (44%), where always saying “no selectivity” gets 25."], "members": [{"member": "HfCl₄ [hafnium tetrachloride]", "r²SCAN+rVV10": -0.34, "rev-vdW-DF2": -0.3, "optB88-vdW": -0.46}, {"member": "Mo(CO)₆ [hexacarbonylmolybdenum]", "r²SCAN+rVV10": -0.34, "rev-vdW-DF2": -0.27, "optB88-vdW": -0.45}, {"member": "MoCl₅ [molybdenum pentachloride]", "note": "It's held by a transfer of charge, with no bond, and so this depends on its coverage.", "r²SCAN+rVV10": -1.61, "rev-vdW-DF2": -1.31, "optB88-vdW": -1.54}]}, {"quantity": "the energy of the fastest reaction's top on the full layer, from the reactants, in eV"}, {"quantity": "the whole precursor's adsorption energy on the layer with one molecule missing, in eV", "methods_and_checks": ["Plane-wave PAW DFT on slabs in the DFT code. Learned potentials proposed the structures, r²SCAN+rVV10 converged them, and any other method is a single point on those. Energies have no zero-point terms. Each member has the fastest of its searched reactions, by transition-state theory at 250 °C and 10 Pa, so the sort can change along the series. A product can fall back until its by-product leaves, or until a further step uses it up, which is assumed to take a second. An H atom that splits off an arriving molecule on a metal is assumed not to return. The layer is one packing in a small periodic cell, on an ideal slab, and a missing molecule repeats in every cell. A real layer has a range of gaps, and boundaries and dirt, and can spread aside to make room. A co-reactant can also change it, as by hydrolysing a silane's remaining ligands. So these numbers don't say whether a real film grows. No barrier in a layer has been checked against a measurement. Forty cases on layers were searched again, from another seed and with twice the effort. In r²SCAN+rVV10, 76 bound states moved by 0.06 eV on average (5% of the binding), and three were lower by 0.2 to 0.9 eV. 126 reactions' tops moved by 0.15 eV (13% of their mean distance from the gas's level): 12 were lower by 0.2 to 1.3 eV, and 14 higher by 0.2 to 1.0. So the fastest rate at 250 °C moved over a hundredfold on 17 of 75 faces. Both searches share their potentials and their rules for sites, and can miss the same path. These are calculated steps on ideal slabs, and no forecast of whether or where a film grows, even where the methods agree. A rule that we built on such steps called 22 of 50 published cases of selective deposition rightly (44%), where always saying “no selectivity” gets 25."], "members": [{"member": "HfCl₄ [hafnium tetrachloride]", "r²SCAN+rVV10": -0.43, "rev-vdW-DF2": -0.37, "optB88-vdW": -0.56}, {"member": "Mo(CO)₆ [hexacarbonylmolybdenum]", "note": "It binds more strongly beyond a barrier to its entry.", "r²SCAN+rVV10": -0.4, "rev-vdW-DF2": -0.35, "optB88-vdW": -0.59}, {"member": "MoCl₅ [molybdenum pentachloride]", "note": "It binds more strongly beyond a barrier to its entry. It's held by a transfer of charge, with no bond, and so this depends on its coverage.", "r²SCAN+rVV10": -1.86, "rev-vdW-DF2": -1.47, "optB88-vdW": -1.74}]}, {"quantity": "the energy of the fastest reaction's top on the layer with one molecule missing, from the reactants, in eV"}]}